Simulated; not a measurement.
{"title": "B dissolved in hexagonal NbN, between its sites and at its vacancies", "series": ["B in conducting nitrides, at vacancies", "B in conducting nitrides, between the sites", "Light impurities in hexagonal NbN, at N vacancies", "Light impurities in hexagonal NbN, at Nb vacancies", "Light impurities in hexagonal NbN, between the sites"], "method": "Plane-wave PAW DFT in VASP 6.6.1, in a neutral periodic cell of the ideal crystal, of fixed size, with no spin–orbit coupling. The supercells have no spin, though PBEsol tested the guest's main structures for a moment. The learned potentials PET-OMat-S 1.0 and PET-MAD-S 1.6 proposed structures and shaped the optimiser's steps, and give none of the values. r²SCAN relaxed them with quicker settings: a coarse 2×2×2 k-mesh, a smearing of 0.2 eV, a cutoff of 400 eV, and softer PAW datasets, some with fewer semicore shells. Those also gave the guest's force constants, by central differences with the host held still. Its final energies are single points at 500 eV, with the recommended or harder datasets, on a 5×5×5 mesh in the coarse mesh's density (Harris's energy), extrapolated from a smearing of 0.1 eV to none. For those each structure was given any symmetry that it had within 0.1 Å, and stretched to those datasets' lattice, which was relaxed at 800 eV. r²SCAN+rVV10, PBEsol and RPBE gave single points at those structures on the coarse mesh, stretched to each one's own lattice (for r²SCAN+rVV10 only to first order, by the pressure), and take r²SCAN's correction for the mesh and its force constants. Each relaxed its own gases and elements.", "search": "Each potential relaxed the guest from starts all over the crystal and within 2.8 Å of each vacancy, and shook the lowest forms. Forms with a neighbour of another element in the vacancy, and the guest at that neighbour's site, were also sought. r²SCAN screened the unlike low ones by single points, and relaxed the likeliest. A lower form can be missed, and the guest meets no other defect or guest. Twenty random cases were searched again, harder and from another seed but with the same potentials. They gave no lower interstitial, and one trap that was 0.04 eV lower. ", "definitions": "A solution energy is that of putting one guest atom in the crystal, in the lowest form found, and is positive where that costs energy. It's static unless it has the zero-point energies, of the guest and the gas alone. At a vacancy the guest may take the empty site or lie beside it, and the removed atom joins its own pure element (N₂ gas; body-centred cubic Nb), so those energies are lower in a crystal that is poor in that element, and the sites are not for one equilibrium. A binding energy is that gained when an interstitial guest meets a vacancy that is already there. A solubility is the guests per host atom in equilibrium with 1 bar of each named gas, for an ideal gas and guests that don't meet. Above about −2 it only says how far the guest's activity must fall for the solution to be dilute, and any compound that the guest forms with the host would cap it. Values at a temperature count the guest's own harmonic vibrations and its equivalent places, but not the host's vibrations, expansion, melting or changes of phase, which can be worth a decade or two. A relaxation volume is the defect's swelling of the crystal at a fixed shape: the rise in the cell's pressure times its volume, over the bulk modulus for an even scaling of the perfect crystal. A free crystal's can differ much where the crystal is anisotropic or its atoms shift under pressure, and a small one even in sign. The strain energy is roughly what the even swelling would release, and hasn't been taken off.", "known_errors": "We found no sound measurement for this sort of guest and host, so these values are unchecked. In tests, a still finer mesh moved solution and binding energies by up to 0.07 eV (6%) in eight cases, harder datasets at 600 eV by up to 0.04 eV (1%) in six, and a self-consistent density moved five solution energies by up to 0.03 eV (1%). Seventeen metals' vacancies were within 3% of a second program's. The fine mesh's own correction can be 0.6 eV (20 to 60%), so the other methods, which borrow it, aren't wholly independent. The cell's size wasn't tested. Relaxation volumes come from the coarse mesh, and were up to 12% off for five interstitials, and probably about 20% for copper's vacancy, though one doubtful test gave 50%.", "host": {"name": "hexagonal NbN", "structure": "WC type", "space_group": "P-6m2 (187)", "r²SCAN lattice constants, Å": [2.952, 2.952, 2.875], "r²SCAN bulk modulus, under a uniform stretch with no relaxation, GPa": 333, "supercell": "128 sites, about 12 Å or more from their images", "formation energy, eV per atom": {"r²SCAN": -1.34, "r²SCAN+rVV10": -1.41, "PBEsol": -1.35, "RPBE": -0.97}, "r²SCAN mean Bader charges, e": {"Nb": 1.58, "N": -1.58}}, "forms": {"as an interstitial": {"solution energy, eV": {"from α-rhombohedral B": {"static": {"r²SCAN": 3.8, "r²SCAN+rVV10": 3.8, "PBEsol": 3.54, "RPBE": 3.57}}, "from B₂H₆, leaving H₂": {"static": {"r²SCAN": 3.92, "r²SCAN+rVV10": 3.84, "PBEsol": 3.6, "RPBE": 3.71}, "with zero-point energies": {"r²SCAN": 3.61, "r²SCAN+rVV10": 3.53, "PBEsol": 3.29, "RPBE": 3.41}}}, "agreement": "r²SCAN, r²SCAN+rVV10, PBEsol and RPBE put the static solution energy from α-rhombohedral B from 3.54 to 3.80 eV, a spread of 7% of r²SCAN's value.", "log₁₀ of the solubility in this form": {"under B₂H₆ and H₂": {"100 °C": {"r²SCAN": -45.8, "r²SCAN+rVV10": -44.6, "PBEsol": -41.5, "RPBE": -43.0}, "400 °C": {"r²SCAN": -23.3, "r²SCAN+rVV10": -22.7, "PBEsol": -20.9, "RPBE": -21.8}, "800 °C": {"r²SCAN": -12.7, "r²SCAN+rVV10": -12.4, "PBEsol": -11.3, "RPBE": -11.8}}}, "r²SCAN's lowest form": {"form": "The guest lies 1.72 Å from the nearest site, which is one of N.", "guest's nearest atoms' distances, Å": {"N": [1.61, 1.61, 1.61]}, "guest's Bader charge, e": 1.04, "guest's Bader volume, Å³": 4.2, "quanta of the guest's vibrations, meV": [78, 89, 89], "relaxation volume, Å³": 6.4, "strain energy of the fixed cell, eV": 0.03, "atoms around the guest (x y z from it, Å)": "N -1.39 0.80 0.00; N 1.39 0.80 0.00; N 0.00 -1.61 0.00; Nb -1.54 -0.89 -1.51; Nb -1.54 -0.89 1.51; Nb 1.54 -0.89 -1.51; Nb 1.54 -0.89 1.51; Nb 0.00 1.78 -1.51; Nb 0.00 1.78 1.51; N -1.49 0.86 2.92; N -1.49 0.86 -2.92; N 1.49 0.86 2.92; N 1.49 0.86 -2.92; N 0.00 -1.72 2.92; N 0.00 -1.72 -2.92; N 0.00 3.43 0.00; N 2.97 -1.71 0.00; N -2.97 -1.71 0.00"}}, "at the N vacancy": {"lone vacancy's formation energy, eV": {"r²SCAN": 4.63, "r²SCAN+rVV10": 4.84, "PBEsol": 4.67, "RPBE": 3.76}, "solution energy, with the making of the vacancy, eV": {"from α-rhombohedral B": {"static": {"r²SCAN": 3.13, "r²SCAN+rVV10": 3.29, "PBEsol": 3.02, "RPBE": 2.29}}, "from B₂H₆, leaving H₂": {"static": {"r²SCAN": 3.26, "r²SCAN+rVV10": 3.33, "PBEsol": 3.08, "RPBE": 2.43}, "with zero-point energies": {"r²SCAN": 2.94, "r²SCAN+rVV10": 3.01, "PBEsol": 2.77, "RPBE": 2.12}}}, "binding energy, eV": {"static": {"r²SCAN": 5.3, "r²SCAN+rVV10": 5.36, "PBEsol": 5.2, "RPBE": 5.04}, "with zero-point energies": {"r²SCAN": 5.3, "r²SCAN+rVV10": 5.36, "PBEsol": 5.2, "RPBE": 5.05}}, "agreement": "r²SCAN, r²SCAN+rVV10, PBEsol and RPBE put the static binding energy from 5.04 to 5.36 eV, a spread of 6% of r²SCAN's value.", "log₁₀ of the vacancies per host atom that would trap half of the guests": {"100 °C": {"r²SCAN": -72.0, "r²SCAN+rVV10": -72.7, "PBEsol": -70.6, "RPBE": -68.5}, "400 °C": {"r²SCAN": -40.0, "r²SCAN+rVV10": -40.5, "PBEsol": -39.3, "RPBE": -38.1}, "800 °C": {"r²SCAN": -25.2, "r²SCAN+rVV10": -25.5, "PBEsol": -24.8, "RPBE": -24.0}}, "in r²SCAN": {"form": "The guest is on a site of N, 0.0 Å from its centre.", "guest's nearest atoms' distances, Å": {"Nb": [2.26, 2.26, 2.26, 2.26, 2.26, 2.26], "N": [2.92, 2.92]}, "guest's Bader charge, e": -1.23, "guest's Bader volume, Å³": 10.2, "quanta of the guest's vibrations, meV": [78, 78, 89], "relaxation volume, Å³": 2.7, "strain energy of the fixed cell, eV": 0.01, "atoms around the guest (x y z from it, Å)": "Nb 0.00 -1.73 -1.45; Nb 0.00 -1.73 1.45; Nb -1.50 0.87 -1.45; Nb -1.50 0.87 1.45; Nb 1.50 0.87 -1.45; Nb 1.50 0.87 1.45; N 0.00 0.00 2.92; N 0.00 0.00 -2.92; N 2.99 0.00 0.00; N -2.99 0.00 0.00; N -1.50 2.59 0.00; N 1.50 2.59 0.00; N 1.49 -2.59 0.00; N -1.49 -2.59 0.00"}}, "at the Nb vacancy": {"lone vacancy's formation energy, eV": {"r²SCAN": 3.68, "r²SCAN+rVV10": 3.89, "PBEsol": 3.69, "RPBE": 3.07}, "solution energy, with the making of the vacancy, eV": {"from α-rhombohedral B": {"static": {"r²SCAN": 4.75, "r²SCAN+rVV10": 4.91, "PBEsol": 4.74, "RPBE": 4.25}}, "from B₂H₆, leaving H₂": {"static": {"r²SCAN": 4.88, "r²SCAN+rVV10": 4.95, "PBEsol": 4.8, "RPBE": 4.39}, "with zero-point energies": {"r²SCAN": 4.56, "r²SCAN+rVV10": 4.63, "PBEsol": 4.49, "RPBE": 4.08}}}, "binding energy, eV": {"static": {"r²SCAN": 2.72, "r²SCAN+rVV10": 2.78, "PBEsol": 2.49, "RPBE": 2.39}, "with zero-point energies": {"r²SCAN": 2.72, "r²SCAN+rVV10": 2.78, "PBEsol": 2.49, "RPBE": 2.39}}, "agreement": "r²SCAN, r²SCAN+rVV10, PBEsol and RPBE put the static binding energy from 2.39 to 2.78 eV, a spread of 14% of r²SCAN's value.", "log₁₀ of the vacancies per host atom that would trap half of the guests": {"100 °C": {"r²SCAN": -37.9, "r²SCAN+rVV10": -38.7, "PBEsol": -34.8, "RPBE": -33.5}, "400 °C": {"r²SCAN": -21.5, "r²SCAN+rVV10": -22.0, "PBEsol": -19.8, "RPBE": -19.1}, "800 °C": {"r²SCAN": -13.9, "r²SCAN+rVV10": -14.2, "PBEsol": -12.9, "RPBE": -12.4}}, "in r²SCAN": {"form": "The guest lies 1.38 Å from the nearest site, which is one of Nb. Site with no atom of its own within 0.7 Å: Nb (1.4 Å from the guest).", "guest's nearest atoms' distances, Å": {"N": [1.47, 1.47]}, "guest's Bader charge, e": 1.34, "guest's Bader volume, Å³": 4.9, "quanta of the guest's vibrations, meV": [47, 90, 118], "relaxation volume, Å³": -0.8, "strain energy of the fixed cell, eV": 0.0, "atoms around the guest (x y z from it, Å)": "N 0.84 1.09 -0.53; N -0.53 -1.27 -0.53; Nb -2.08 -0.51 0.93; Nb -0.60 2.06 0.93; Nb 0.98 -0.57 -2.05; N -2.11 1.22 -0.57; N 0.90 1.28 2.41; N -0.66 -1.42 2.41; N 2.48 -1.43 -0.65; Nb -2.07 -0.51 -2.01; Nb -0.59 2.05 -2.01; Nb 2.36 2.03 0.93; Nb -0.58 -3.06 0.93; N -2.08 1.20 2.35"}}}, "run_times": ["a perfect crystal, relaxed in r²SCAN in VASP, 4 runs (1 to 12 atoms): 56 to 417 s each on 32 vCPUs (AMD EPYC, Intel Xeon).", "a perfect crystal, relaxed in PBEsol in VASP, 3 runs (1 to 12 atoms): 43 to 209 s each on 32 vCPUs (AMD EPYC, Intel Xeon).", "a perfect crystal, relaxed in RPBE in VASP, 3 runs (1 to 12 atoms): 41 to 324 s each on 32 vCPUs (AMD EPYC).", "a perfect crystal, relaxed in r²SCAN+rVV10 in VASP, 3 runs (1 to 12 atoms): 102 to 400 s each on 32 vCPUs (AMD EPYC, Intel Xeon).", "a reference gas, relaxed in r²SCAN in VASP, with its vibrations, 3 runs (2 to 8 atoms): 197 to 926 s each on 16 vCPUs (AMD EPYC).", "a reference gas, relaxed in PBEsol in VASP, with its vibrations, 3 runs (2 to 8 atoms): 131 to 347 s each on 16 vCPUs (AMD EPYC).", "a reference gas, relaxed in RPBE in VASP, with its vibrations, 3 runs (2 to 8 atoms): 90 to 338 s each on 16 vCPUs (AMD EPYC).", "a reference gas, relaxed in r²SCAN+rVV10 in VASP, with its vibrations, 3 runs (2 to 8 atoms): 550 to 2,376 s each on 16 vCPUs (AMD EPYC).", "single points in r²SCAN and r²SCAN+rVV10 in VASP, with Bader charges by critic2, and r²SCAN's levels on the fine mesh, 9 runs (127 to 129 atoms): 3,062 to 9,364 s each on 32 vCPUs (AMD EPYC, Intel Xeon).", "a PBEsol single point in VASP, on the coarse mesh, 9 runs (127 to 129 atoms): 873 to 1,444 s each on 16 vCPUs (AMD EPYC, Intel Xeon).", "a RPBE single point in VASP, on the coarse mesh, 9 runs (127 to 129 atoms): 1,048 to 2,000 s each on 16 vCPUs (AMD EPYC, Intel Xeon).", "a search for forms and paths with the learned potential PET-OMat-S 1.0, which only proposes structures (129 atoms): 3,177 s on 8 vCPUs (AMD EPYC).", "a search for forms and paths with the learned potential PET-MAD-S 1.6, which only proposes structures (129 atoms): 2,575 s on 8 vCPUs (Intel Xeon).", "the choice of the next runs, with any further paths from the learned potential PET-OMat-S 1.0, 9 runs: 1 to 872 s each on 4 vCPUs (AMD EPYC, Intel Xeon).", "a r²SCAN single point in VASP, to screen a proposed structure, 29 runs (128 to 129 atoms): 607 to 1,388 s each on 16 vCPUs (AMD EPYC, Intel Xeon).", "a r²SCAN relaxation in VASP, with the guest's force constants, 3 runs (128 to 129 atoms): 2,540 to 3,247 s each on 32 vCPUs (AMD EPYC).", "a r²SCAN search for a saddle in VASP, with the guest's force constants and a descent to its ends, 7 runs (129 atoms): 2,451 to 8,769 s each on 32 vCPUs (AMD EPYC, Intel Xeon).", "a r²SCAN search for a saddle in VASP, from an elastic band, with the guest's force constants and a descent to its ends, 5 runs (129 atoms): 5,259 to 23,635 s each on 32 vCPUs (AMD EPYC, Intel Xeon).", "the choice of the next runs, with any further paths from the learned potential PET-OMat-S 1.0, 5 runs: 1 to 295 s each on 16 vCPUs (AMD EPYC 9755, Intel Xeon 6975P-C).", "a learned potential's force constants, which shape the optimiser's steps (129 atoms): 32 s on 16 vCPUs (Intel Xeon 6975P-C).", "PBEsol single points in VASP, with and without spin, 4 runs (128 to 129 atoms): 2,411 to 2,769 s each on 16 vCPUs (AMD EPYC, Intel Xeon).", "a search for single sites' forms with the learned potential PET-MAD-S 1.6, which only proposes structures, 2 runs (127 atoms): 447 to 590 s each on 4 vCPUs (AMD EPYC, Intel Xeon).", "a search for single sites' forms with the learned potential PET-OMat-S 1.0, which only proposes structures, 2 runs (127 atoms): 361 to 445 s each on 4 vCPUs (AMD EPYC).", "a r²SCAN relaxation in VASP, 2 runs (127 atoms): 1,108 to 2,052 s each on 32 vCPUs (AMD EPYC).", "a search for the guest's forms at a vacancy with the learned potential PET-OMat-S 1.0, which only proposes structures, 4 runs (128 atoms): 128 to 217 s each on 8 vCPUs (AMD EPYC).", "a search for the guest's forms at a vacancy with the learned potential PET-MAD-S 1.6, which only proposes structures, 2 runs (128 atoms): 253 to 287 s each on 8 vCPUs (AMD EPYC)."]}